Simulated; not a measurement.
{"formula": "Ca2YSbO6", "space_group": "Pc", "property": "orbital make-up of the electronic states", "method": {"name": "r²SCAN, with Löwdin's projections of the states", "program": "our DFT code", "known_error": "In our tests on 61 crystals, our DFT code and VASP agreed within 0.05 eV on a centre and 1 point on a share nine times in ten, but another choice of orbitals often changes a share by 10 to 60% of itself, and typically moves a centre by 0.1 eV, or by 0.3 for an early metal's d and 0.7 for a metal's p."}, "notes": ["Our DFT code projects the states on free atoms' orbitals, made orthogonal by Löwdin's method, and our own script averages over energy, so counts and shares are approximate.", "A shell's centre is the mean energy of the middle 80% of its filled states, over all its element's atoms, and its marks are the means around their 10% and 90% points. Its count includes its share of the bonds, so a formally empty shell has one too.", "What a shell has below the lowest energy that is counted, as in the 2s bands of N, O and F, is left out, so its count can be short.", "Energies are from the valence-band top, and states are counted down to −12 eV, or −17 for Sb 5s. A shell may have gaps between its marks, so its centre is a mean and needn't be a level. Weight in a distant band can pull a mark far out, and the centre too.", "The shares of the highest filled and the lowest empty state are means over any states that are degenerate with them. Those within 0.3 eV can differ, since a flatter band nearby can outweigh that state.", "The rest of the states lies in shells that aren't named, such as most elements' outer s, or in no orbital, as between the atoms. At the lowest empty state it is so large that the named shells are a poor description. Most metals' empty p shells aren't projected on, so their neighbours' counts and shares take in part of that weight.", "The empty d shell of Ca is projected on for the shares, and not for the counts.", "The d shells of Ca and Y are wide enough to take in part of the neighbours' states, so their weight in the filled states can be too high.", "These states are calculated without spin–orbit coupling, which would split Sb 5p.", "The remaining notes are on the crystal's structure and ground state.", "The gap in r²SCAN is typically 20 to 30% too narrow, by our tests."], "structure": {"cell": {"a": 5.541, "b": 5.836, "c": 9.735, "beta": 124.14}, "sites": [["Ca", "2a", 0, 0.198, 0], ["Ca", "2a", 0.2304, 0.245, 0.7466], ["Y", "2a", 0.4531, 0.3133, 0.4886], ["Sb", "2a", 0.7325, 0.2456, 0.2478], ["O", "2a", 0.0873, 0.0751, 0.3083], ["O", "2a", 0.393, 0.4288, 0.1975], ["O", "2a", 0.5012, 0.046, 0.6716], ["O", "2a", 0.6217, 0.318, 0.0194], ["O", "2a", 0.8208, 0.1857, 0.4749], ["O", "2a", 0.9948, 0.4793, 0.8285]], "relaxed_in": "r²SCAN", "starting_structure": "a guess, made by putting other elements into another crystal's structure, and relaxing or resizing it with learned potentials"}, "values": {"filled_shells": {"Y 4d": {"electrons_per_atom": 1.2, "centre_eV": -2.1, "lower_mark_eV": -4.0, "upper_mark_eV": -0.8}, "Sb 5s": {"electrons_per_atom": 0.7, "centre_eV": -7.0, "lower_mark_eV": -7.1, "upper_mark_eV": -6.9}, "Sb 5p": {"electrons_per_atom": 1.0, "centre_eV": -3.88, "lower_mark_eV": -4.2, "upper_mark_eV": -3.3}, "O 2p": {"electrons_per_atom": 5.1, "centre_eV": -1.59, "lower_mark_eV": -4.0, "upper_mark_eV": -0.4}}, "shares_within_0.3_eV_of_the_valence_band_top_percent": {"O 2p": 95, "Ca 3d": 2, "Y 4d": 1, "the rest": 2}, "shares_within_0.3_eV_of_the_conduction_band_bottom_percent": {"Sb 5s": 25, "O 2p": 21, "Ca 3d": 8, "Y 4d": 8, "the rest": 37}, "shares_of_the_highest_filled_state_percent": {"O 2p": 96, "Ca 3d": 1, "Y 4d": 1, "the rest": 2}, "shares_of_the_lowest_empty_state_percent": {"O 2p": 18, "Sb 5s": 18, "Y 4d": 1, "the rest": 63}}, "ground_state": {"method": "r²SCAN", "program": "our DFT code", "energy_above_hull_meV_per_atom": 13, "magnetic_order": "none"}, "notes_on_the_results": {"notes": ["The remaining notes are on the crystal's structure and ground state.", "The crystal lies 13 meV per atom above another structure of this formula, one from our own calculations in space group P2_1/c."]}, "run_times": {"this_property": ["Our DFT code, r²SCAN single point with density of states, 2 runs (20 atoms, 75 k-points, 700-point k-mesh for the density of states): 68 to 80 s each on 16 vCPUs (AMD EPYC).", "Of these, the runs added for the analysis of the shells (methods run: r²SCAN) used 21 vCPU-minutes.", "Of these, the runs added for the analysis of the band edges (methods run: r²SCAN) used 18 vCPU-minutes.", "A calculation may also rest on runs that weren't added for it."]}}